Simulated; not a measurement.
{"material": "amorphous Si₈₁Y₁₉ oxynitride with 34% N", "family": "silicate, aluminate and oxynitride glasses", "design": {"Al": 0, "Mg": 0, "Sr": 0, "La": 0, "Y": 19, "Sc": 0, "Ta": 0, "Ti": 0, "nitrogen": 34}, "nominal_atomic_percent": {"Si": 30.82, "Y": 7.23, "O": 40.89, "N": 21.06}, "method": "One small cell of this glass, which a learned potential quenched from the melt. r²SCAN in the DFT code relaxed the atoms without spin, in a cell whose volume the potential had set, and HSE06 was run on the result. A gap lies between a cell's highest filled and lowest empty levels at Γ, so tail and defect states count. The formation energy is from the elements' crystals and O₂ and N₂ molecules, with no correction. The quench is many orders of magnitude faster than any real melt's, and the glass has no hydrogen or pores, so a deposited film may be denser or lighter. This composition may crystallise, unmix or lose nitrogen when it is really melted.", "check_against_measurements": "None of these values has been checked against measurements.", "atoms_in_the_cell": {"N": 18, "O": 34, "Si": 26, "Y": 6}, "shows_crystalline_order": false, "formation_energy_ev_per_atom": -2.349, "r2scan_gap_ev": 3.239, "hse06_gap_ev": 4.207, "relaxation": {"converged": true, "steps": 8, "energy_change_ev": -0.136, "largest_force_left_ev_per_angstrom": 0.016}, "structure_from_the_learned_potential": {"cubic_cell_side_angstrom": 10.288, "positions_angstrom": {"N": [[9.958, 1.947, 5.594], [3.724, 0.709, 2.353], [0.907, 7.762, 1.286], [7.122, 2.167, 6.105], [1.135, 6.045, 6.897], [9.173, 9.799, 1.534], [6.052, 9.359, 2.833], [4.078, 3.359, 3.449], [8.993, 2.544, 8.114], [5.053, 0.492, 7.32], [3.1, 1.961, 8.86], [0.68, 4.417, 4.433], [4.784, 1.002, 4.617], [1.672, 0.119, 0.52], [4.211, 3.106, 6.361], [3.282, 4.821, 8.508], [0.509, 9.517, 3.377], [0.646, 2.659, 10.188]], "O": [[8.297, 0.612, 4.019], [4.301, 10.283, 10.01], [1.987, 1.894, 4.375], [0.754, 0.853, 8.162], [9.198, 9.246, 9.271], [8.596, 10.192, 6.634], [2.054, 7.326, 9.115], [6.272, 4.512, 2.384], [3.131, 8.69, 4.087], [6.011, 1.871, 9.273], [6.877, 9.281, 10.134], [6.002, 1.914, 2.226], [8.313, 8.35, 3.89], [3.125, 5.348, 5.223], [8.993, 4.53, 6.45], [6.15, 6.882, 3.197], [8.844, 6.988, 7.379], [3.833, 7.146, 7.183], [8.756, 3.416, 0.608], [6.755, 4.423, 7.705], [9.827, 4.968, 8.893], [5.34, 6.171, 9.647], [8.087, 7.349, 0.968], [1.455, 3.17, 7.208], [10.243, 2.383, 2.792], [4.557, 3.794, 0.649], [6.058, 8.122, 5.502], [1.53, 9.092, 6.003], [0.461, 4.745, 1.63], [8.225, 5.451, 3.897], [3.132, 5.951, 0.737], [3.484, 8.42, 1.012], [1.075, 7.005, 4.368], [5.715, 4.995, 4.977]], "Si": [[7.863, 3.48, 7.06], [4.633, 1.143, 8.892], [5.335, 1.72, 6.129], [1.576, 1.378, 9.576], [0.6, 9.398, 1.568], [0.203, 2.116, 7.199], [4.137, 5.101, 10.032], [3.426, 1.758, 3.703], [8.396, 8.822, 0.346], [8.45, 1.129, 5.542], [10.248, 3.256, 1.418], [3.303, 10.09, 0.982], [9.759, 5.645, 7.393], [0.564, 2.778, 4.301], [6.634, 8.282, 3.98], [1.49, 5.591, 5.209], [1.568, 8.629, 4.414], [2.287, 7.325, 0.489], [3.035, 3.268, 7.721], [9.068, 9.692, 3.247], [4.238, 4.193, 4.969], [9.557, 3.465, 9.471], [2.576, 6.327, 7.888], [5.382, 0.564, 2.971], [6.682, 5.385, 3.656], [5.199, 3.348, 2.096]], "Y": [[5.805, 7.734, 1.026], [9.862, 6.255, 2.717], [10.171, 8.75, 7.426], [4.053, 9.103, 5.977], [6.003, 6.327, 7.356], [7.469, 0.504, 8.545]]}}, "structure_relaxed_by_dft": {"cubic_cell_side_angstrom": 10.288, "positions_angstrom": {"N": [[9.955, 1.936, 5.608], [3.742, 0.698, 2.357], [0.928, 7.776, 1.263], [7.116, 2.171, 6.109], [1.137, 6.059, 6.886], [9.173, 9.784, 1.53], [6.113, 9.382, 2.825], [4.048, 3.341, 3.445], [8.972, 2.561, 8.129], [5.05, 0.503, 7.332], [3.1, 1.975, 8.86], [0.713, 4.38, 4.452], [4.798, 0.989, 4.62], [1.693, 0.137, 0.522], [4.185, 3.094, 6.342], [3.25, 4.813, 8.52], [0.512, 9.502, 3.366], [0.618, 2.655, 10.212]], "O": [[8.283, 0.605, 4.027], [4.341, 0.032, 10.023], [1.977, 1.83, 4.378], [0.752, 0.868, 8.169], [9.222, 9.201, 9.286], [8.553, 10.192, 6.648], [2.095, 7.323, 9.106], [6.181, 4.578, 2.336], [3.128, 8.673, 4.068], [6.005, 1.909, 9.273], [6.884, 9.213, 10.111], [6.0, 1.939, 2.217], [8.339, 8.341, 3.903], [3.128, 5.37, 5.217], [8.989, 4.535, 6.456], [6.16, 6.909, 3.228], [8.837, 6.967, 7.391], [3.865, 7.132, 7.19], [8.753, 3.469, 0.63], [6.733, 4.421, 7.686], [9.834, 4.975, 8.9], [5.338, 6.14, 9.651], [8.112, 7.334, 1.014], [1.442, 3.186, 7.208], [10.255, 2.375, 2.793], [4.501, 3.757, 0.631], [6.095, 8.16, 5.524], [1.522, 9.063, 5.992], [0.47, 4.758, 1.643], [8.203, 5.409, 3.842], [3.148, 5.957, 0.756], [3.52, 8.433, 0.992], [1.068, 7.0, 4.343], [5.698, 4.978, 4.947]], "Si": [[7.856, 3.489, 7.039], [4.631, 1.167, 8.891], [5.329, 1.715, 6.137], [1.567, 1.399, 9.593], [0.602, 9.405, 1.559], [0.193, 2.127, 7.215], [4.114, 5.084, 10.034], [3.423, 1.727, 3.714], [8.405, 8.79, 0.349], [8.442, 1.124, 5.547], [10.234, 3.279, 1.443], [3.324, 10.101, 0.973], [9.767, 5.632, 7.398], [0.58, 2.755, 4.302], [6.66, 8.303, 3.993], [1.487, 5.594, 5.188], [1.569, 8.617, 4.408], [2.316, 7.339, 0.481], [3.022, 3.274, 7.717], [9.077, 9.688, 3.247], [4.215, 4.195, 4.952], [9.548, 3.48, 9.487], [2.586, 6.324, 7.876], [5.41, 0.576, 2.971], [6.66, 5.388, 3.641], [5.164, 3.354, 2.085]], "Y": [[5.83, 7.681, 1.063], [9.827, 6.3, 2.655], [10.144, 8.762, 7.412], [4.042, 9.076, 5.948], [6.07, 6.355, 7.399], [7.459, 0.535, 8.583]]}}, "run_times": ["a learned potential's quench at 7 K/ps in LAMMPS, 4 melts to a run, 4 runs (397 to 402 atoms): 3,267 to 5,475 s each on 4 vCPUs (AMD EPYC, Intel Xeon).", "a learned potential's quench of 6 small cells in LAMMPS (84 atoms): 201 s on 4 vCPUs (AMD EPYC).", "r²SCAN relaxation, 6 runs (76 to 84 atoms): 16 to 48 s each on 16 vCPUs (AMD EPYC).", "r²SCAN single point, 6 runs (76 to 84 atoms): 6 to 17 s each on 16 vCPUs (AMD EPYC, Intel Xeon).", "HSE06 single point, 6 runs (76 to 84 atoms): 13 to 42 s each on 16 vCPUs (AMD EPYC, Intel Xeon)."]}